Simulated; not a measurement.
{"formula": "FrNa2PS4", "space_group": "I-42m", "property": "Bader charges", "method": {"name": "r²SCAN+rVV10, with Bader's analysis of the density", "program": "our DFT code", "known_error": "In our tests on over 100 crystals, our DFT code's and VASP's mean charges of an element differed by 0.01 e in the median, and by about 0.3 e at most, in perchlorates, where our DFT code's match a calculation with all the electrons."}, "notes": ["A Bader charge is not an oxidation state: in a salt it's usually smaller, and in an alloy it also counts how the atoms share the space.", "Our own script averages the atoms' charges, and gives any maximum of the density on a bond between two like atoms of a non-metal or metalloid to those atoms.", "The values leave out spin–orbit coupling.", "The remaining notes are on the crystal's structure and ground state.", "Nearly all the compounds of Fr from which the hull is built are copies of like elements' compounds, so a missing competing phase is likelier than usual.", "The gap in r²SCAN+rVV10 is typically 20 to 30% too narrow, by our tests."], "structure": {"cell": {"a": 7.092, "c": 8.705}, "sites": [["Fr", "2a", 0, 0, 0], ["Na", "4d", 0, 0.5, 0.25], ["P", "2b", 0, 0, 0.5], ["S", "8i", 0.1691, 0.1691, 0.3673]], "relaxed_in": "r²SCAN+rVV10", "starting_structure": "a guess, made by putting other elements into another crystal's structure, with its cell estimated from like compounds, by learned potentials and a fit to DFT's volumes"}, "values": {"mean_charges_e": {"Fr": 0.8, "Na": 0.86, "P": 1.61, "S": -1.03}, "mean_basin_volumes_Å3": {"Fr": 40.4, "Na": 11.1, "P": 10.4, "S": 36.5}}, "ground_state": {"method": "r²SCAN+rVV10", "program": "our DFT code", "energy_above_hull_meV_per_atom": 35, "magnetic_order": "none"}, "run_times": {"this_property": ["Our DFT code, r²SCAN+rVV10 single point with Bader charges (8 atoms, 192 k-points): 32 s on 4 vCPUs (Intel Xeon)."]}}